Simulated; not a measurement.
{"series": "The wires of Ir (fcc) along [110]", "what_changes": "the diameter, and with it the cross-section's shape and any surplus element", "about": "These values are gathered from the members' own records, and the series may have further members that aren't given here. A pair of members is compared in the methods that have both. The methods disagree on it if two put it in opposite orders, each by more than any stated margin, and it's otherwise too close to tell if one is within that margin. Signs are counted likewise. A percentage is null where the mean size is within the margin. Agreement between methods doesn't show that they're right.", "quantities": [{"quantity": "the ballistic conductance per area along [110], in 1/(fΩ m²)", "methods_and_checks": [{"for": ["0.45 nm, of Ir3", "0.97 nm, of Ir14", "2.15 nm, of Ir69"], "about": "Plane-wave DFT in VASP, for perfect, free-standing cuts through the crystal, relaxed in r²SCAN in their shortest repeat, and scaled to each other method's lattice. Sizes are nominal. The ballistic conductance counts the open channels at 300 K, and isn't a resistivity. It hasn't been checked against measurements."}, {"for": ["0.63 nm, of Ir6", "0.82 nm, of Ir10", "1.24 nm, of Ir23", "1.69 nm, of Ir43"], "about": "Plane-wave DFT in VASP, for perfect, free-standing cuts through the crystal, relaxed in r²SCAN in their shortest repeat, and scaled to each other method's lattice. PBEsol+SOC has spin–orbit coupling. Sizes are nominal. The ballistic conductance counts the open channels at 300 K, and isn't a resistivity. It hasn't been checked against measurements."}], "members": [{"member": "0.45 nm, of Ir3", "note": "The density hadn't fully settled in the relaxation's last step, so the structure and the moments that are listed with it are less sure. It has moments in r²SCAN, unlike the bulk in these runs. r²SCAN tends to overestimate a metal's moments, so they may be too large or spurious. The methods differ by over half on the largest moment, which is part of their spread. In r²SCAN the conductance changes by over half within 0.1 eV of the chemical potential, so a small error in the levels would move it much. In r²SCAN a start from larger moments didn't settle or gave no result.", "r²SCAN": 1.2, "PBEsol": 2.18, "RPBE": 2.1}, {"member": "0.63 nm, of Ir6", "note": "The density hadn't fully settled in the relaxation's last step, so the structure and the moments that are listed with it are less sure. It has moments in r²SCAN, unlike the bulk in these runs. r²SCAN tends to overestimate a metal's moments, so they may be too large or spurious. The methods differ by over half on the largest moment, which is part of their spread.", "r²SCAN": 1.91, "PBEsol": 2.42, "RPBE": 1.95, "PBEsol+SOC": 1.68}, {"member": "0.82 nm, of Ir10", "note": "It has moments in r²SCAN, unlike the bulk in these runs. r²SCAN tends to overestimate a metal's moments, so they may be too large or spurious. The methods differ by over half on the largest moment, which is part of their spread.", "r²SCAN": 1.62, "PBEsol": 1.92, "RPBE": 1.78, "PBEsol+SOC": 1.39}, {"member": "0.97 nm, of Ir14", "note": "It has moments in r²SCAN, unlike the bulk in these runs. r²SCAN tends to overestimate a metal's moments, so they may be too large or spurious. The methods differ by over half on the largest moment, which is part of their spread.", "r²SCAN": 1.73, "PBEsol": 1.99, "RPBE": 1.84}, {"member": "1.24 nm, of Ir23", "note": "It has moments in r²SCAN, unlike the bulk in these runs. r²SCAN tends to overestimate a metal's moments, so they may be too large or spurious. The methods differ by over half on the largest moment, which is part of their spread. Its moments gain only 18 meV, on few k-points, and weren't checked on denser ones, which removed some such gains in other wires. In r²SCAN a start from larger moments didn't settle or gave no result.", "r²SCAN": 1.64, "PBEsol": 1.78, "RPBE": 1.68, "PBEsol+SOC": 1.47}, {"member": "1.69 nm, of Ir43", "r²SCAN": 1.54, "PBEsol": 1.55, "RPBE": 1.53, "PBEsol+SOC": 1.29}, {"member": "2.15 nm, of Ir69", "r²SCAN": 1.49, "PBEsol": 1.5, "RPBE": 1.48}], "agreement": {"margin": 0.06, "all methods": {"on_each_member's_sign": {"agree": 7, "disagree": 0}, "on_each_pair's_order": {"agree": 12, "disagree": 7, "too_close_to_tell": 2}}, "PBEsol against r²SCAN": {"on_each_member's_sign": {"agree": 7, "disagree": 0}, "on_each_pair's_order": {"agree": 14, "disagree": 5, "too_close_to_tell": 2}, "mean_difference": 0.316, "mean_absolute_difference_as_percent_of_the_mean_size": 19.9, "mean_absolute_difference_in_changes_between_members_as_percent_of_their_mean_size": 150.2}, "RPBE against r²SCAN": {"on_each_member's_sign": {"agree": 7, "disagree": 0}, "on_each_pair's_order": {"agree": 12, "disagree": 6, "too_close_to_tell": 3}, "mean_difference": 0.176, "mean_absolute_difference_as_percent_of_the_mean_size": 11.4, "mean_absolute_difference_in_changes_between_members_as_percent_of_their_mean_size": 115.9}, "PBEsol+SOC against r²SCAN": {"on_each_member's_sign": {"agree": 4, "disagree": 0}, "on_each_pair's_order": {"agree": 5, "disagree": 0, "too_close_to_tell": 1}, "mean_difference": -0.22, "mean_absolute_difference_as_percent_of_the_mean_size": 13.1, "mean_absolute_difference_in_changes_between_members_as_percent_of_their_mean_size": 21.2}}}, {"quantity": "the excess energy over the bulk and any surplus element, for the nominal surface, in J/m²", "methods_and_checks": [{"for": ["0.45 nm, of Ir3", "0.97 nm, of Ir14", "2.15 nm, of Ir69"], "about": "Plane-wave DFT in VASP, for perfect, free-standing cuts through the crystal, relaxed in r²SCAN in their shortest repeat, and scaled to each other method's lattice. Sizes are nominal. The ballistic conductance counts the open channels at 300 K, and isn't a resistivity. It hasn't been checked against measurements."}, {"for": ["0.63 nm, of Ir6", "0.82 nm, of Ir10", "1.24 nm, of Ir23", "1.69 nm, of Ir43"], "about": "Plane-wave DFT in VASP, for perfect, free-standing cuts through the crystal, relaxed in r²SCAN in their shortest repeat, and scaled to each other method's lattice. PBEsol+SOC has spin–orbit coupling. Sizes are nominal. The ballistic conductance counts the open channels at 300 K, and isn't a resistivity. It hasn't been checked against measurements."}], "members": [{"member": "0.45 nm, of Ir3", "note": "The density hadn't fully settled in the relaxation's last step, so the structure and the moments that are listed with it are less sure. It has moments in r²SCAN, unlike the bulk in these runs. r²SCAN tends to overestimate a metal's moments, so they may be too large or spurious. The methods differ by over half on the largest moment, which is part of their spread. In r²SCAN the conductance changes by over half within 0.1 eV of the chemical potential, so a small error in the levels would move it much. In r²SCAN a start from larger moments didn't settle or gave no result.", "r²SCAN": 3.27, "PBEsol": 3.57, "RPBE": 2.76}, {"member": "0.63 nm, of Ir6", "note": "The density hadn't fully settled in the relaxation's last step, so the structure and the moments that are listed with it are less sure. It has moments in r²SCAN, unlike the bulk in these runs. r²SCAN tends to overestimate a metal's moments, so they may be too large or spurious. The methods differ by over half on the largest moment, which is part of their spread.", "r²SCAN": 3.03, "PBEsol": 3.29, "RPBE": 2.53}, {"member": "0.82 nm, of Ir10", "note": "It has moments in r²SCAN, unlike the bulk in these runs. r²SCAN tends to overestimate a metal's moments, so they may be too large or spurious. The methods differ by over half on the largest moment, which is part of their spread.", "r²SCAN": 3.18, "PBEsol": 3.39, "RPBE": 2.66}, {"member": "0.97 nm, of Ir14", "note": "It has moments in r²SCAN, unlike the bulk in these runs. r²SCAN tends to overestimate a metal's moments, so they may be too large or spurious. The methods differ by over half on the largest moment, which is part of their spread.", "r²SCAN": 3.03, "PBEsol": 3.23, "RPBE": 2.52}, {"member": "1.24 nm, of Ir23", "note": "It has moments in r²SCAN, unlike the bulk in these runs. r²SCAN tends to overestimate a metal's moments, so they may be too large or spurious. The methods differ by over half on the largest moment, which is part of their spread. Its moments gain only 18 meV, on few k-points, and weren't checked on denser ones, which removed some such gains in other wires. In r²SCAN a start from larger moments didn't settle or gave no result.", "r²SCAN": 2.97, "PBEsol": 3.16, "RPBE": 2.47}, {"member": "1.69 nm, of Ir43", "r²SCAN": 2.93, "PBEsol": 3.12, "RPBE": 2.43}, {"member": "2.15 nm, of Ir69", "r²SCAN": 2.91, "PBEsol": 3.1, "RPBE": 2.42}], "agreement": {"margin": 0.03, "all methods": {"on_each_member's_sign": {"agree": 7, "disagree": 0}, "on_each_pair's_order": {"agree": 19, "disagree": 0, "too_close_to_tell": 2}}, "PBEsol against r²SCAN": {"on_each_member's_sign": {"agree": 7, "disagree": 0}, "on_each_pair's_order": {"agree": 19, "disagree": 0, "too_close_to_tell": 2}, "mean_difference": 0.22, "mean_absolute_difference_as_percent_of_the_mean_size": 7.2, "mean_absolute_difference_in_changes_between_members_as_percent_of_their_mean_size": 29.9}, "RPBE against r²SCAN": {"on_each_member's_sign": {"agree": 7, "disagree": 0}, "on_each_pair's_order": {"agree": 19, "disagree": 0, "too_close_to_tell": 2}, "mean_difference": -0.504, "mean_absolute_difference_as_percent_of_the_mean_size": 16.6, "mean_absolute_difference_in_changes_between_members_as_percent_of_their_mean_size": 7.3}}}]}